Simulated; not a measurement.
{"property": "how strain changes a point defect's energies", "host": "monoclinic HfO2", "formula": "HfO2", "defect": "C on a site of O paired with La on a site of Hf", "symbol": "C_O–La_Hf", "method": "Plane-wave PAW DFT, in a supercell of 144 sites with one k-point away from Γ, Gaussian smearing of 0.01 eV and no symmetry, at 0 K and without vibrations, dispersion or spin–orbit coupling. Each charge starts from its own lowest site, structure and spin, which a search of many sites, rebonded shapes and random moves had found in r²SCAN and HSE06, without strain and with an older build. HSE06 relaxed the atoms to 0.005 eV/Å without strain, and to 0.01 at each strain of the series. DD-r²SCAN and r²SCAN each moved the atoms again, without strain. Each method has its own lattice and elastic constants, and its cutoff's middle is 510 eV in HSE06, 570 eV in DD-r²SCAN and 570 eV in r²SCAN. DD-r²SCAN is a dielectric-dependent global hybrid on r²SCAN, whose 22.0% of exact exchange is the inverse of r²SCAN's optical permittivity. Each relaxed cell was searched for lower electronic states, with an open shell's net spin held. A strained one starts from the unstrained structure and magnetic order, so another form may come lower under strain. Dipoles come from the stress less the perfect supercell's, averaged over the defect's own symmetry. Charged formation energies have Kumagai and Oba's correction, with r²SCAN's static permittivity and its slope in the strain. Their dipoles take the band edge's own slope, in place of the program's estimated offset.", "known_error": "Against measurements, and as a share of their mean size, HSE06 missed the volumes of 12 dopants in Si, Ge, GaAs and diamond by 20% on average, the pressure shifts of 16 levels in Si, Ge, GaAs and InP by 19%, and the traceless dipoles of 6 defects in Si and diamond by 26%, with every clear sign right. Most of those levels' shifts are largely the band's own. No other host was checked, and so no oxide or nitride.", "definitions": "Strain and stress are positive in tension. The conventional cell's a lies along x and its b in the plane of x and y, and tensors are listed as xx, yy, zz, yz, xz and xy. The elastic dipole is minus the formation energy's slope in the strain, with the atoms' chemical potentials fixed. The relaxation volume is that energy's slope in the pressure, where 1 Å³ is 6.24 meV/GPa. It's the crystal's change of volume at a fixed number of sites. An atom's listed neighbours are only its nearest, and may leave out bonds that are over about a tenth longer. A charged defect's values depend on where its electrons go, and have the Fermi level tied to the valence band's top unless they name the conduction band. Where a strain splits either edge, dipoles and slopes take its mean, while the series takes the highest valence state and the lowest conduction one. Under biaxial strain the crystal is a film on the named plane with a free face, and under uniaxial stress a bar along the named direction with free sides, both by linear elasticity. The values hold only for the printed form and its copies under the host's symmetry. Any form on an unlike site or along an unlike bond wasn't strained, though it can lie close in energy and have slopes of the other sign.", "notes": ["By the search it can also take the charge -3, +2, +3 and +5, at which it wasn't strained.", "All the methods share a supercell and k-point that needn't have the host's symmetry. Where an unpaired electron has nearly equal orbitals to choose from, that can pick one or turn the dipole.", "At a biaxial strain of -2% in HSE06, the charge 0 may have changed its form, as an atom moved 0.36 Å.", "At a biaxial strain of -2% in HSE06, the charge -1 may have changed its form, as an atom moved 0.32 Å."], "host_crystal": {"space_group": "P2_1/c", "a_b_c_Å": {"HSE06": [5.127, 5.174, 5.302], "DD-r²SCAN": [5.102, 5.164, 5.274], "r²SCAN": [5.113, 5.182, 5.295]}, "β_in_HSE06_degrees": 99.6, "volume_per_atom_Å3": {"HSE06": 11.56, "DD-r²SCAN": 11.42, "r²SCAN": 11.53}, "bulk_modulus_GPa": {"HSE06": 209, "DD-r²SCAN": 202, "r²SCAN": 195}, "elastic_constants_in_HSE06_GPa": {"C11": 358, "C12": 180, "C13": 107, "C15": 45, "C22": 421, "C23": 174, "C25": -9, "C33": 305, "C35": 2, "C44": 97, "C46": -11, "C55": 101, "C66": 141}, "band_gap_eV": {"HSE06": 5.72, "DD-r²SCAN": 6.59, "r²SCAN": 4.59}, "gap_under_pressure_meV_per_GPa": {"HSE06": 0.4, "DD-r²SCAN": 7.8, "r²SCAN": 5.4}, "dipole_to_add_per_unit_charge_for_the_conduction_band_in_HSE06_eV": [0.9, 1.7, -2.1, 0.0, -2.7, 0.0]}, "states": [{"charge": 0, "net_spin_μB": 1, "structure_in_HSE06": {"point_group_within_0.04_Å": "1", "in_words": "One La has 6 O at 2.24 to 2.45 Å and 1 C at 2.56 Å, and lies 0.23 Å from a site of Hf, which in the perfect crystal has 7 neighbours at a mean 2.15 Å. One C has 1 O at 1.40 Å and 2 Hf at 2.13 to 2.16 Å, and lies 0.86 Å from a site of O, which in the perfect crystal has 4 neighbours at a mean 2.20 Å. The host's other largest moves are Hf by 0.35 Å and Hf by 0.34 Å. The largest moments, in μB, are 0.45 on C and 0.19 on O.", "nearest_atoms_Å": ["La 0.70 0.73 0.78", "C -0.71 -0.73 -0.78", "O -1.95 -1.02 -1.35", "Hf -1.65 -1.87 0.75", "Hf -1.01 0.70 -2.36", "O 2.63 -0.26 1.32", "O 1.95 2.54 0.15", "O -0.95 2.06 1.96", "O -0.51 -0.80 2.25", "O 1.51 1.57 2.92", "O -0.45 2.11 -0.90"]}, "Bader_charges_and_volumes_in_HSE06": "La +2.15 e and 16.9 Å³; C -0.60 e and 11.4 Å³; the perfect host's Hf +2.77 e and 9.8 Å³; the perfect host's O -1.39 e and 12.5 Å³", "elastic_dipole_eV": {"HSE06": [21.2, 27.3, 26.8, -5.3, 0.8, 4.3], "DD-r²SCAN": [21.0, 28.7, 25.0, -5.8, 1.7, 4.4], "r²SCAN": [20.3, 27.6, 23.9, -5.4, 1.6, 4.2]}, "relaxation_volume_Å3": {"HSE06": 18.8, "DD-r²SCAN": 18.3, "r²SCAN": 18.3}, "slopes_of_the_formation_energy": {"meV_per_%_of_biaxial_strain": {"(0 0 1)": {"HSE06": -236, "DD-r²SCAN": -253, "r²SCAN": -246}}, "meV_per_%_of_strain_under_uniaxial_stress": {"[1 0 0]": {"HSE06": -69, "DD-r²SCAN": -68, "r²SCAN": -65}}}}, {"charge": -1, "net_spin_μB": 0, "structure_in_HSE06": {"point_group_within_0.1_Å": "1", "in_words": "One La has 6 O at 2.25 to 2.46 Å and 1 C at 2.46 Å, and lies 0.26 Å from a site of Hf, which in the perfect crystal has 7 neighbours at a mean 2.15 Å. One C has 1 O at 1.55 Å, 2 Hf at 2.08 to 2.12 Å and 1 Hf at 2.34 Å, and lies 0.74 Å from a site of O, which in the perfect crystal has 4 neighbours at a mean 2.20 Å. The host's other largest moves are O by 0.33 Å.", "nearest_atoms_Å": ["La 0.63 0.72 0.76", "C -0.65 -0.72 -0.76", "O -1.99 -1.15 -1.42", "Hf -1.67 -1.80 0.70", "Hf -1.08 0.67 -2.29", "O 2.58 -0.27 1.32", "O 1.90 2.55 0.14", "Hf 1.00 -2.10 -1.69", "O -0.56 -0.78 2.26", "O -1.01 2.07 1.97", "O -0.50 2.14 -0.90", "O 1.46 1.56 2.92"]}, "Bader_charges_and_volumes_in_HSE06": "La +2.12 e and 16.8 Å³; C -1.11 e and 12.2 Å³", "elastic_dipole_eV": {"HSE06": [21.1, 28.6, 22.5, -3.8, -0.1, 2.6], "DD-r²SCAN": [21.9, 29.9, 22.3, -4.1, 0.5, 2.6], "r²SCAN": [21.1, 28.8, 21.1, -3.8, 0.6, 2.5]}, "relaxation_volume_Å3": {"HSE06": 17.5, "DD-r²SCAN": 17.8, "r²SCAN": 17.7}, "relaxation_volume_with_the_Fermi_level_at_the_conduction_band_Å3": {"HSE06": 17.4, "DD-r²SCAN": 16.5, "r²SCAN": 16.8}, "slopes_of_the_formation_energy": {"meV_per_%_of_biaxial_strain": {"(0 0 1)": {"HSE06": -291, "DD-r²SCAN": -303, "r²SCAN": -295}}, "meV_per_%_of_strain_under_uniaxial_stress": {"[1 0 0]": {"HSE06": -73, "DD-r²SCAN": -80, "r²SCAN": -76}}}}, {"charge": -2, "net_spin_μB": 1, "structure_in_HSE06": {"point_group_within_0.04_Å": "1", "in_words": "One C has 3 Hf at 2.15 to 2.21 Å and 1 La at 2.37 Å, and lies 0.17 Å from a site of O, which in the perfect crystal has 4 neighbours at a mean 2.20 Å. One La has 6 O at 2.25 to 2.46 Å and 1 C at 2.37 Å, and lies on a site of Hf, which in the perfect crystal has 7 neighbours at a mean 2.15 Å. The largest moments, in μB, are 0.55 on C and 0.14 on La.", "nearest_atoms_Å": ["C 0.63 -0.57 0.83", "La -0.62 0.57 -0.83", "Hf 1.19 1.03 2.15", "Hf -1.07 -1.65 1.71", "Hf 1.59 -2.05 -0.50", "O -1.92 -1.11 -0.12", "O -2.54 1.69 -1.31", "O 0.16 2.22 0.63", "O -1.43 -0.17 -2.97", "O 1.08 -0.67 -2.05", "O 0.63 2.21 -2.18"]}, "Bader_charges_and_volumes_in_HSE06": "C -1.59 e and 14.7 Å³; La +2.09 e and 16.3 Å³", "elastic_dipole_eV": {"HSE06": [32.9, 29.3, 21.3, 1.4, 1.0, 3.3], "DD-r²SCAN": [34.8, 30.9, 23.1, 1.4, 1.5, 3.4], "r²SCAN": [33.0, 29.5, 21.5, 1.2, 1.6, 3.2]}, "relaxation_volume_Å3": {"HSE06": 20.6, "DD-r²SCAN": 22.3, "r²SCAN": 21.8}, "relaxation_volume_with_the_Fermi_level_at_the_conduction_band_Å3": {"HSE06": 20.5, "DD-r²SCAN": 19.8, "r²SCAN": 20.0}, "slopes_of_the_formation_energy": {"meV_per_%_of_biaxial_strain": {"(0 0 1)": {"HSE06": -423, "DD-r²SCAN": -433, "r²SCAN": -415}}, "meV_per_%_of_strain_under_uniaxial_stress": {"[1 0 0]": {"HSE06": -184, "DD-r²SCAN": -200, "r²SCAN": -187}}}}], "levels": [{"transition": "(0/-1)", "above_the_valence_band_eV": {"HSE06": 3.25, "DD-r²SCAN": 3.74, "r²SCAN": 2.5}, "growth_of_its_distance_from_the_valence_band_meV_per_GPa": {"HSE06": -8, "DD-r²SCAN": -4, "r²SCAN": -4}, "growth_of_its_distance_from_the_conduction_band_meV_per_GPa": {"HSE06": 9, "DD-r²SCAN": 11, "r²SCAN": 10}}, {"transition": "(-1/-2)", "notes": ["These charges' lowest forms are different centres, on unlike sites, along unlike axes or with their parts exchanged. So this level and its shifts hold only if the defect can move from one to the other."], "above_the_valence_band_eV": {"HSE06": 3.67, "DD-r²SCAN": 4.02, "r²SCAN": 2.78}, "growth_of_its_distance_from_the_valence_band_meV_per_GPa": {"HSE06": 19, "DD-r²SCAN": 28, "r²SCAN": 26}, "growth_of_its_distance_from_the_conduction_band_meV_per_GPa": {"HSE06": -19, "DD-r²SCAN": -20, "r²SCAN": -20}}], "agreement_of_the_methods": "Each of the defect's volumes and slopes has 3 methods. Of the 15 that aren't close to zero, they agree on every sign, and their range is a median 7% of the largest size. They agree on the order of the charges' volumes.", "series_in_HSE06": {"hydrostatic_pressure": {"volume_change_%": [-1.5, 0.0, 1.5], "pressure_GPa": [3.05, 0.0, -3.16], "band_gap_eV": [5.732, 5.718, 5.723], "charge_0": {"change_in_formation_energy_meV": [344, 0, -378], "mean_distance_from_La_to_its_6_nearest_O_Å": [2.373, 2.381, 2.392], "mean_distance_from_C_to_its_1_nearest_O_Å": [1.396, 1.398, 1.399]}, "charge_-1": {"change_in_formation_energy_meV": [333, 0, -346], "mean_distance_from_La_to_its_6_nearest_O_Å": [2.385, 2.393, 2.405], "mean_distance_from_C_to_its_1_nearest_O_Å": [1.55, 1.553, 1.557]}, "charge_-2": {"change_in_formation_energy_meV": [413, 0, -400], "mean_distance_from_C_to_its_3_nearest_Hf_Å": [2.174, 2.185, 2.198], "mean_distance_from_La_to_its_6_nearest_O_Å": [2.349, 2.358, 2.37]}, "(0/-1)_above_the_valence_band_eV": [3.234, 3.246, 3.278], "(-1/-2)_between_different_centres_above_the_valence_band_eV": [3.755, 3.675, 3.621]}, "biaxial_strain_on_(0 0 1)": {"strain_%": [-2.0, -1.0, 0.0, 1.0, 2.0], "stress_GPa": [-8.91, -4.41, 0.0, 4.24, 8.28], "volume_change_per_unit_strain": 1.08, "band_gap_eV": [5.882, 5.782, 5.718, 5.67, 5.63], "rise_of_the_valence_top_beyond_its_mean_slope_meV": [-37, -8, 0, -7, -28], "charge_0": {"change_in_formation_energy_meV": [324, 211, 0, -249, -518], "mean_distance_from_La_to_its_6_nearest_O_Å": [2.377, 2.376, 2.381, 2.389, 2.398], "mean_distance_from_C_to_its_1_nearest_O_Å": [1.398, 1.398, 1.398, 1.398, 1.397]}, "charge_-1": {"change_in_formation_energy_meV": [524, 283, 0, -289, -574], "mean_distance_from_La_to_its_6_nearest_O_Å": [2.389, 2.388, 2.393, 2.4, 2.409], "mean_distance_from_C_to_its_1_nearest_O_Å": [1.538, 1.547, 1.553, 1.558, 1.56]}, "charge_-2": {"change_in_formation_energy_meV": [863, 432, 0, -413, -804], "mean_distance_from_C_to_its_3_nearest_Hf_Å": [2.169, 2.177, 2.185, 2.195, 2.204], "mean_distance_from_La_to_its_6_nearest_O_Å": [2.338, 2.347, 2.358, 2.371, 2.383]}, "(0/-1)_above_the_valence_band_eV": [3.446, 3.319, 3.246, 3.206, 3.191], "(-1/-2)_between_different_centres_above_the_valence_band_eV": [4.014, 3.823, 3.675, 3.55, 3.445]}, "uniaxial_stress_along_[1 0 0]": {"strain_%": [-1.0, 0.0, 1.0], "stress_GPa": [-2.48, 0.0, 2.59], "volume_change_per_unit_strain": 0.49, "band_gap_eV": [5.737, 5.718, 5.7], "charge_0": {"change_in_formation_energy_meV": [62, 0, -76], "mean_distance_from_La_to_its_6_nearest_O_Å": [2.379, 2.381, 2.383], "mean_distance_from_C_to_its_1_nearest_O_Å": [1.397, 1.398, 1.398]}, "charge_-1": {"change_in_formation_energy_meV": [69, 0, -77], "mean_distance_from_La_to_its_6_nearest_O_Å": [2.391, 2.393, 2.396], "mean_distance_from_C_to_its_1_nearest_O_Å": [1.551, 1.553, 1.555]}, "charge_-2": {"change_in_formation_energy_meV": [184, 0, -189], "mean_distance_from_C_to_its_3_nearest_Hf_Å": [2.183, 2.185, 2.188], "mean_distance_from_La_to_its_6_nearest_O_Å": [2.356, 2.358, 2.362]}, "(0/-1)_above_the_valence_band_eV": [3.253, 3.246, 3.246], "(-1/-2)_between_different_centres_above_the_valence_band_eV": [3.789, 3.675, 3.562]}}, "run_times": ["HSE06 relaxation and search for lower states of the perfect supercell, in the DFT code (144 atoms): 42 s on one H200.", "HSE06 relaxation and search for lower states, in the DFT code, 3 runs (144 atoms): 40 to 45 s each on one H100.", "HSE06 relaxations and searches for lower states under strain of the perfect supercell, in the DFT code, 2 runs (144 atoms): 76 to 92 s each on one H200.", "HSE06 relaxations and searches for lower states under strain of the perfect supercell, in the DFT code (144 atoms): 138 s on one H100.", "HSE06 relaxations and searches for lower states under strain, in the DFT code, 3 runs (144 atoms): 275 to 313 s each on one H100.", "DD-r²SCAN relaxation and search for lower states of the perfect supercell, in the DFT code (144 atoms): 56 s on one H200.", "DD-r²SCAN relaxation and search for lower states, in the DFT code, 3 runs (144 atoms): 61 to 66 s each on one H100.", "r²SCAN relaxation and search for lower states of the perfect supercell, in the DFT code (144 atoms): 178 s on 16 vCPUs (AMD EPYC).", "r²SCAN relaxation and search for lower states, in the DFT code, 3 runs (144 atoms): 261 to 385 s each on 16 vCPUs (AMD EPYC 9755, Intel Xeon 6975P-C)."]}